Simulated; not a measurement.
{"material": "Fm-3m Cu(111) on P-3m1 BaMg₂P₂(0001)", "family": "metals on semiconductors and insulators", "design": {"substrate": "BaMg2P2", "film": "Cu", "fit": 1}, "method": "One abrupt interface between two stoichiometric slabs in vacuum, at 0 K, with the film strained to the substrate. Each crystal was relaxed beforehand in r²SCAN+rVV10 in VASP. The learned potential PET-MAD ranked its faces and endings, and with D3 chose the arrangement, and but for a ferromagnet set the film's thinning and inner displacements and each slab's far face, which DFT holds as they are. r²SCAN+rVV10 in our DFT code (PAW, 480 eV, dipole correction) relaxed up to 6 Å on each side of the interface, and the same atoms of each slab alone, for up to three pairs of endings. The values are those of the pair with the highest work of separation less what its two cuts cost in the potential. Band edges are those of the unstrained bulk crystals in HSE06, plus any spin–orbit shift from r²SCAN in VASP, lined up by the atoms' potentials in each slab's middle, and followed to the interface along any field there.", "check_against_measurements": {"summary": "The barriers were compared with published measurements on 249 pairs, whatever face was measured and with a pair's two barriers related by its measured gap, and were 0.45 eV off for electrons and 0.53 for holes (root mean square), with the largest misses on wide gaps. Their differences between two substrates under one metal beat predicting none, though for electrons only narrowly without the gaps of over 5 eV, but those between two metals on one substrate didn't: they were 0.44 eV off against 0.38, though 70% of those measured at 0.2 eV or more had the right sign. The works were compared with those of 62 pairs, mostly from liquid drops on ceramics or glass and then raised by 28% (the median by which the solid metals' calculated surface energies exceed their liquids' measured surface tensions), and were 0.76 J/m² too high on average, most of all on nitrides, SiC and diamond, and their differences were worse than predicting none (1.04 against 0.54 J/m²). The dipole is unchecked. Where two metals' barriers were calculated to differ by 0.65 eV or more, the measured difference was typically a third of that, so a ranking of metals is the calculation's, and may not hold in real contacts. The 25 electron barriers that were calculated at 0.6 eV or less, with 1.5 eV or more for holes, were 0.5 eV too low on average. About a fifth of the library was added after this comparison: most of its magnets, ordered alloys and semimetals, every crystal of over 24 atoms, and those with Pr, Nd or a noble gas. Eleven electron barriers with those metals, seven of them Cr's, were then 0.77 eV off, or 0.43 without Cr on BN, which was 2.2 eV too low. Three more were stopped unfinished.", "properties": {"electron barrier": {"bar": "missed, with an error in a change of substrate of 0.63 eV, against a bar of 0.40 and 1.31 for predicting no change", "least_change_taken_as_resolved": "0.65 eV"}, "hole barrier": {"bar": "missed, with an error in a change of substrate of 0.80 eV, against a bar of 0.40 and 1.71 for predicting no change", "least_change_taken_as_resolved": "0.8 eV"}}, "failed": {"a barrier's change between two metals on one substrate": "an error of 0.44 eV, against a bar of 0.40 and 0.38 for predicting no change", "work of separation": "an error in a change of 1.04 J/m², against a bar of 0.45 and 0.54 for predicting no change"}}, "warnings": ["Nothing tests whether the two crystals would react, or whether this interface could be grown. Other faces, endings or oxygen contents can give very different values."], "caution": "Some of these results are doubtful; see the notes after them.", "substrate": {"formula": "BaMg2P2", "space_group": "P-3m1", "lattice_lengths_A": [4.35, 4.35, 7.578], "face": "(0001)", "cells_in_the_ending": 1, "outer_planes_before_relaxing": "Mg, P at 0.8 Å, Ba at 2.9 Å", "hse06_gap_eV": 1.76, "spin_orbit_coupling_included": true, "bare_ionisation_energy_eV": 4.38, "bare_electron_affinity_eV": 2.63}, "film": {"formula": "Cu", "space_group": "Fm-3m", "lattice_lengths_A": [3.569, 3.569, 3.569], "face": "(111)", "cells_in_the_ending": 1, "outer_planes_before_relaxing": "Cu, Cu at 2.1 Å", "bare_work_function_eV": 4.93}, "fit": "3 cells of Cu(111) on 1 of BaMg₂P₂(0001), with [11-2] along [11-20], in 16.4 Å² and 33 atoms; the film is strained by −0.5% and −0.5% in the plane and +0.3% along its normal", "values": {"electron_barrier_eV": 0.35, "hole_barrier_eV": 1.4, "work_of_separation_J_per_m2": 1.43, "shortest_distance_across_A": 2.44, "interface_dipole_eV": 1.95}, "standard_errors": {}, "definitions": {"electron_barrier_eV": "The substrate's conduction edge less the Fermi level.", "hole_barrier_eV": "The Fermi level less the substrate's valence edge.", "work_of_separation_J_per_m2": "The energy to part the interface into two relaxed slabs, with the film still strained.", "shortest_distance_across_A": "The shortest distance between an atom of the substrate and one of the film.", "interface_dipole_eV": "How far joining raises the film's levels against the substrate's, from where a common vacuum level puts them."}, "search": ["the learned potential PET-MAD, with D3's dispersion, relaxed 32 placings, and has a work of separation of 1.61 J/m² for this one", "BaMg₂P₂ ends, before relaxing and in one cell of its face, in Mg, P at 0.8 Å, Ba at 2.9 Å"], "other_endings": [], "bonding": "shortest distance across 2.44 Å (Cu–Mg, the film's atom first); contacts within 1.17 times their covalent radii and 0.7 Å of both atoms' shortest: Cu–Mg 24.4 per nm² at 2.44–2.98 Å, Cu–P 6.1 per nm² at 2.48 Å", "structure": {"cell_A": [[4.35, 0.0, 0.0], [-2.175, 3.767, 0.0], [0.0, 0.0, 46.08]], "symbols": "Mg P Ba P Mg Mg P Ba P Mg Mg P Ba P Mg Cu Cu Cu Cu Cu Cu Cu Cu Cu Cu Cu Cu Cu Cu Cu Cu Cu Cu", "substrate_atoms": 15, "positions_from_the_learned_potential_A": [[2.17, 1.26, 6.55], [-0.0, 2.51, 7.1], [0.0, 0.0, 9.28], [2.17, 1.26, 11.37], [-0.0, 2.51, 12.13], [2.17, 1.26, 13.98], [-0.0, 2.51, 14.74], [0.0, 0.0, 16.84], [2.17, 1.26, 18.95], [-0.0, 2.51, 19.7], [2.17, 1.26, 21.56], [-0.0, 2.51, 22.32], [4.35, 0.0, 24.38], [2.16, 1.26, 26.53], [-0.02, 2.52, 27.14], [-1.04, 2.23, 39.53], [-0.32, 0.97, 37.5], [0.41, 2.23, 35.46], [-1.04, 2.23, 33.42], [-0.36, 0.94, 31.37], [0.42, 2.22, 29.53], [1.13, 3.48, 39.53], [1.86, 2.23, 37.5], [-1.77, 3.49, 35.46], [1.12, 3.48, 33.42], [1.9, 2.22, 31.39], [-1.78, 3.48, 29.31], [1.13, 0.97, 39.53], [-0.32, 3.48, 37.5], [2.58, 0.98, 35.46], [1.12, 0.98, 33.41], [-0.33, 3.54, 31.36], [2.56, 0.99, 28.95]], "relaxed_positions_A": [[2.17, 1.26, 6.55], [-0.0, 2.51, 7.1], [0.0, 0.0, 9.28], [2.17, 1.26, 11.37], [0.0, 2.51, 12.13], [2.17, 1.26, 13.98], [0.0, 2.51, 14.74], [0.0, 0.0, 16.84], [2.17, 1.26, 18.95], [0.0, 2.51, 19.7], [2.17, 1.26, 21.56], [0.0, 2.51, 22.32], [4.35, -0.01, 24.4], [2.18, 1.25, 26.52], [-0.01, 2.51, 27.15], [-1.05, 2.24, 39.57], [-0.32, 0.98, 37.54], [0.41, 2.24, 35.5], [-1.04, 2.24, 33.44], [-0.36, 0.95, 31.39], [0.4, 2.22, 29.54], [1.13, 3.49, 39.57], [1.85, 2.24, 37.54], [-1.77, 3.5, 35.5], [1.13, 3.49, 33.45], [1.89, 2.23, 31.41], [-1.79, 3.49, 29.34], [1.13, 0.98, 39.57], [-0.32, 3.49, 37.54], [2.58, 0.99, 35.5], [1.12, 0.99, 33.44], [-0.33, 3.54, 31.39], [2.55, 0.99, 28.96]], "largest_force_eV_per_A": 0.033}, "notes_on_the_results": {"known_limit": "Against measurements of liquid metals on crystals with a gap, this method's works of separation did worse than predicting no change. They are those of ideal, clean faces, and can be many times the measured ones, above all on diamond, SiC and nitrides. "}, "run_times": ["structure search with the learned potential PET-MAD and D3 (33 atoms): 66 s on 16 vCPUs (AMD EPYC).", "r²SCAN+rVV10 potentials and edges of a bulk crystal in our DFT code (5 atoms): 4 s on 16 vCPUs (AMD EPYC).", "HSE06 band edges of a bulk crystal in our DFT code (5 atoms): 8 s on 16 vCPUs (AMD EPYC).", "r²SCAN+rVV10 relaxation of a slab in our DFT code, 3 runs (15 to 33 atoms): 10 to 57 s each on 16 vCPUs (AMD EPYC, Intel Xeon).", "r²SCAN+rVV10 single point of a slab in our DFT code, 3 runs (15 to 33 atoms): 14 to 110 s each on 16 vCPUs (AMD EPYC)."]}